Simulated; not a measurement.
{"material": "amorphous Si₆₄Sc₂₂La₁₄ oxynitride with 27% N", "family": "silicate, aluminate and oxynitride glasses", "design": {"Al": 0, "Mg": 0, "Sr": 0, "La": 14, "Y": 0, "Sc": 22, "Ta": 0, "Ti": 0, "nitrogen": 27}, "nominal_atomic_percent": {"Si": 24.58, "Sc": 8.45, "La": 5.38, "O": 44.96, "N": 16.63}, "method": "One small cell of this glass, which a learned potential quenched from the melt. r²SCAN in the DFT code relaxed the atoms without spin, in a cell whose volume the potential had set, and HSE06 was run on the result. A gap lies between a cell's highest filled and lowest empty levels at Γ, so tail and defect states count. The formation energy is from the elements' crystals and O₂ and N₂ molecules, with no correction. The quench is many orders of magnitude faster than any real melt's, and the glass has no hydrogen or pores, so a deposited film may be denser or lighter. This composition may crystallise, unmix or lose nitrogen when it is really melted.", "check_against_measurements": "None of these values has been checked against measurements.", "atoms_in_the_cell": {"La": 5, "N": 13, "O": 35, "Sc": 6, "Si": 19}, "shows_crystalline_order": false, "formation_energy_ev_per_atom": -2.654, "r2scan_gap_ev": 3.044, "hse06_gap_ev": 4.235, "relaxation": {"converged": true, "steps": 11, "energy_change_ev": -0.198, "largest_force_left_ev_per_angstrom": 0.049}, "structure_from_the_learned_potential": {"cubic_cell_side_angstrom": 10.12, "positions_angstrom": {"La": [[7.377, 2.023, 0.503], [1.645, 5.874, 1.006], [4.257, 3.492, 0.056], [0.721, 0.654, 5.795], [4.618, 8.056, 0.875]], "N": [[6.038, 8.735, 5.7], [6.085, 1.038, 4.042], [6.942, 9.524, 0.346], [3.503, 4.44, 6.259], [8.217, 2.978, 4.947], [3.673, 7.22, 6.852], [6.22, 8.54, 2.839], [2.135, 4.662, 3.9], [5.959, 5.591, 6.984], [4.922, 5.547, 4.172], [8.511, 0.14, 5.236], [3.834, 2.857, 3.802], [1.643, 7.213, 4.878]], "O": [[2.756, 7.62, 2.395], [1.379, 9.606, 3.689], [1.069, 2.133, 3.385], [3.932, 9.97, 6.983], [8.429, 4.523, 1.06], [0.452, 2.977, 6.472], [8.356, 7.488, 6.109], [0.912, 0.641, 0.459], [8.508, 1.721, 2.759], [1.302, 3.184, 9.342], [1.119, 0.824, 8.084], [7.886, 9.376, 7.773], [5.556, 8.389, 8.367], [9.778, 5.095, 5.09], [3.613, 5.14, 8.697], [1.192, 5.813, 7.234], [6.488, 3.683, 9.016], [3.59, 10.085, 9.553], [1.023, 8.294, 7.374], [8.504, 4.578, 7.242], [7.697, 7.103, 1.188], [9.093, 1.885, 9.308], [9.876, 6.438, 9.815], [7.316, 5.686, 3.429], [5.025, 1.709, 1.537], [7.646, 6.049, 8.976], [0.082, 5.812, 2.788], [5.873, 0.845, 8.524], [2.508, 7.636, 9.944], [3.653, 2.291, 8.188], [5.166, 5.571, 1.398], [3.897, 9.138, 4.217], [6.284, 3.523, 2.741], [8.97, 9.181, 2.179], [2.445, 3.577, 1.517]], "Sc": [[6.537, 6.533, 5.167], [2.072, 3.81, 7.564], [0.161, 0.499, 2.366], [1.761, 9.27, 9.213], [9.504, 6.665, 7.716], [8.651, 4.224, 3.13]], "Si": [[4.753, 8.538, 6.91], [7.822, 1.434, 4.31], [5.554, 9.44, 4.087], [6.669, 9.532, 8.849], [2.278, 3.158, 3.076], [7.53, 8.66, 1.717], [4.277, 5.574, 7.234], [9.244, 3.775, 5.978], [7.767, 9.036, 6.146], [0.905, 5.772, 4.199], [4.216, 0.804, 8.312], [2.46, 8.376, 3.787], [5.229, 2.203, 3.078], [7.02, 4.838, 8.031], [3.716, 4.461, 4.623], [5.838, 5.173, 2.823], [0.563, 1.741, 9.349], [8.419, 5.975, 0.322], [1.955, 7.151, 6.598]]}}, "structure_relaxed_by_dft": {"cubic_cell_side_angstrom": 10.12, "positions_angstrom": {"La": [[7.361, 2.093, 0.542], [1.679, 5.888, 0.97], [4.071, 3.308, 0.032], [0.713, 0.651, 5.797], [4.66, 7.979, 0.837]], "N": [[6.046, 8.694, 5.69], [6.078, 1.028, 4.06], [6.947, 9.573, 0.34], [3.502, 4.469, 6.294], [8.244, 2.968, 4.893], [3.67, 7.206, 6.909], [6.249, 8.574, 2.816], [2.119, 4.65, 3.961], [5.954, 5.607, 7.018], [4.921, 5.529, 4.193], [8.508, 0.12, 5.207], [3.817, 2.868, 3.838], [1.693, 7.201, 4.897]], "O": [[2.766, 7.566, 2.407], [1.415, 9.582, 3.709], [1.053, 2.103, 3.451], [3.918, 9.923, 6.936], [8.491, 4.567, 1.07], [0.445, 3.007, 6.476], [8.374, 7.492, 6.151], [0.966, 0.665, 0.479], [8.491, 1.636, 2.734], [1.419, 3.167, 9.352], [1.061, 0.836, 8.095], [7.889, 9.414, 7.758], [5.569, 8.408, 8.373], [9.741, 5.087, 5.028], [3.607, 5.128, 8.75], [1.16, 5.836, 7.229], [6.448, 3.687, 9.033], [3.587, 0.044, 9.503], [1.067, 8.341, 7.359], [8.489, 4.575, 7.213], [7.65, 7.124, 1.149], [9.139, 1.992, 9.417], [9.875, 6.524, 9.818], [7.289, 5.686, 3.396], [4.961, 1.694, 1.582], [7.687, 6.027, 8.967], [0.12, 5.875, 2.783], [5.858, 0.864, 8.474], [2.544, 7.673, 9.947], [3.626, 2.268, 8.019], [5.13, 5.548, 1.407], [3.922, 9.106, 4.196], [6.246, 3.499, 2.752], [9.034, 9.139, 2.099], [2.374, 3.57, 1.575]], "Sc": [[6.517, 6.468, 5.167], [2.06, 3.806, 7.528], [0.179, 0.466, 2.368], [1.798, 9.307, 9.216], [9.47, 6.659, 7.734], [8.693, 4.313, 3.145]], "Si": [[4.766, 8.506, 6.914], [7.809, 1.419, 4.284], [5.57, 9.426, 4.084], [6.675, 9.572, 8.844], [2.245, 3.147, 3.131], [7.551, 8.686, 1.692], [4.274, 5.565, 7.292], [9.233, 3.773, 5.948], [7.766, 9.034, 6.144], [0.922, 5.792, 4.204], [4.216, 0.807, 8.211], [2.486, 8.353, 3.775], [5.199, 2.19, 3.108], [7.008, 4.818, 8.051], [3.701, 4.455, 4.658], [5.807, 5.139, 2.819], [0.594, 1.764, 9.38], [8.436, 6.007, 0.328], [1.959, 7.163, 6.607]]}}, "run_times": ["a learned potential's quench at 7 K/ps in LAMMPS, 4 melts to a run, 4 runs (401 atoms): 4,277 to 4,994 s each on 4 vCPUs (AMD EPYC, Intel Xeon).", "a learned potential's quench of 6 small cells in LAMMPS (78 atoms): 323 s on 4 vCPUs (AMD EPYC).", "r²SCAN relaxation, 6 runs (78 to 81 atoms): 35 to 72 s each on 16 vCPUs (AMD EPYC, Intel Xeon).", "r²SCAN single point, 6 runs (78 to 81 atoms): 5 to 10 s each on 16 vCPUs (AMD EPYC).", "HSE06 single point, 6 runs (78 to 81 atoms): 11 to 25 s each on 16 vCPUs (AMD EPYC)."]}